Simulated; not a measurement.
{"series": "Grain boundaries in WSi2 (C11b): symmetric tilt about [001]", "what_changes": "the tilt angle, which is 0° on (100)", "about": "These values are gathered from the members' own records, and the series may have further members that aren't given here. A pair of members is compared in the methods that have both. The methods disagree on it if two put it in opposite orders, each by more than any stated margin, and it's otherwise too close to tell if one is within that margin. Signs are counted likewise. A percentage is null where the mean size is within the margin. Agreement between methods doesn't show that they're right.", "quantities": [{"quantity": "the boundary's energy, in J/m²", "methods_and_checks": ["DFT at 0 K in the DFT code, on the lowest form that a search with potentials found, but for any that was set aside. r²SCAN relaxed it, and PBEsol and RPBE are single points, scaled to their own bulk volumes. The boundary has the crystal's own composition. The parted faces keep the boundary's repeat, with no larger reconstruction, and may keep part of the boundary. A larger repeat or a further search may find a weaker cut. Our energies of conducting compounds' boundaries have no lab check, as we found no usable measurement."], "members": [{"member": "22.6°, Σ13 (510)[001] symmetric tilt boundary", "r²SCAN": 1.796, "PBEsol": 1.721, "RPBE": 1.566}, {"member": "36.9°, Σ5 (310)[001] symmetric tilt boundary", "r²SCAN": 1.528, "PBEsol": 1.461, "RPBE": 1.318}, {"member": "53.1°, Σ5 (210)[001] symmetric tilt boundary", "r²SCAN": 1.749, "PBEsol": 1.703, "RPBE": 1.521}, {"member": "61.9°, Σ17 (530)[001] symmetric tilt boundary", "r²SCAN": 1.792, "PBEsol": 1.74, "RPBE": 1.563}], "agreement": {"margin": 0.02, "all methods": {"on_each_member's_sign": {"agree": 4, "disagree": 0}, "on_each_pair's_order": {"agree": 4, "disagree": 0, "too_close_to_tell": 2}}, "PBEsol against r²SCAN": {"on_each_member's_sign": {"agree": 4, "disagree": 0}, "on_each_pair's_order": {"agree": 4, "disagree": 0, "too_close_to_tell": 2}, "mean_difference": -0.06, "mean_absolute_difference_as_percent_of_the_mean_size": 3.5, "mean_absolute_difference_in_changes_between_members_as_percent_of_their_mean_size": 12.0}, "RPBE against r²SCAN": {"on_each_member's_sign": {"agree": 4, "disagree": 0}, "on_each_pair's_order": {"agree": 5, "disagree": 0, "too_close_to_tell": 1}, "mean_difference": -0.224, "mean_absolute_difference_as_percent_of_the_mean_size": 13.1, "mean_absolute_difference_in_changes_between_members_as_percent_of_their_mean_size": 7.2}}}, {"quantity": "the work of separation, in J/m²", "methods_and_checks": ["DFT at 0 K in the DFT code, on the lowest form that a search with potentials found, but for any that was set aside. r²SCAN relaxed it, and PBEsol and RPBE are single points, scaled to their own bulk volumes. The boundary has the crystal's own composition. The parted faces keep the boundary's repeat, with no larger reconstruction, and may keep part of the boundary. A larger repeat or a further search may find a weaker cut. Our energies of conducting compounds' boundaries have no lab check, as we found no usable measurement."], "members": [{"member": "22.6°, Σ13 (510)[001] symmetric tilt boundary", "r²SCAN": 3.99, "PBEsol": 4.34, "RPBE": 3.43}, {"member": "36.9°, Σ5 (310)[001] symmetric tilt boundary", "r²SCAN": 3.86, "PBEsol": 4.23, "RPBE": 3.36}, {"member": "53.1°, Σ5 (210)[001] symmetric tilt boundary", "r²SCAN": 3.49, "PBEsol": 3.83, "RPBE": 3.02}, {"member": "61.9°, Σ17 (530)[001] symmetric tilt boundary", "r²SCAN": 3.38, "PBEsol": 3.72, "RPBE": 2.93}], "agreement": {"margin": 0.04, "all methods": {"on_each_member's_sign": {"agree": 4, "disagree": 0}, "on_each_pair's_order": {"agree": 6, "disagree": 0}}, "PBEsol against r²SCAN": {"on_each_member's_sign": {"agree": 4, "disagree": 0}, "on_each_pair's_order": {"agree": 6, "disagree": 0}, "mean_difference": 0.35, "mean_absolute_difference_as_percent_of_the_mean_size": 9.5, "mean_absolute_difference_in_changes_between_members_as_percent_of_their_mean_size": 4.5}, "RPBE against r²SCAN": {"on_each_member's_sign": {"agree": 4, "disagree": 0}, "on_each_pair's_order": {"agree": 6, "disagree": 0}, "mean_difference": -0.495, "mean_absolute_difference_as_percent_of_the_mean_size": 13.5, "mean_absolute_difference_in_changes_between_members_as_percent_of_their_mean_size": 16.4}}}, {"quantity": "the excess volume, in Å³/Å²", "methods_and_checks": ["DFT at 0 K in the DFT code, on the lowest form that a search with potentials found, but for any that was set aside. r²SCAN relaxed it, and PBEsol and RPBE are single points, scaled to their own bulk volumes. The boundary has the crystal's own composition. The parted faces keep the boundary's repeat, with no larger reconstruction, and may keep part of the boundary. A larger repeat or a further search may find a weaker cut. Our energies of conducting compounds' boundaries have no lab check, as we found no usable measurement."], "members": [{"member": "22.6°, Σ13 (510)[001] symmetric tilt boundary", "r²SCAN": 0.19}, {"member": "36.9°, Σ5 (310)[001] symmetric tilt boundary", "r²SCAN": 0.27}, {"member": "53.1°, Σ5 (210)[001] symmetric tilt boundary", "r²SCAN": 0.17}, {"member": "61.9°, Σ17 (530)[001] symmetric tilt boundary", "r²SCAN": 0.2}]}]}